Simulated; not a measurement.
{"material": "Pnma LaYO₃(110) on P-3m1 Ba₅Ta₄O₁₅(0001)", "family": "junctions of semiconductors and insulators", "design": {"substrate": "Ba5Ta4O15", "film": "LaYO3", "fit": 1}, "method": "One abrupt interface between two stoichiometric slabs in vacuum, at 0 K, with the film strained to the substrate. Indices are on the axes of each space group's standard setting. Each crystal was relaxed beforehand in r²SCAN+rVV10 in VASP. The learned potential PET-MAD ranked its faces and endings, and with D3 chose the arrangement, and but for magnetic metals and some other magnets set the film's thinning and inner displacements and each slab's far face, which DFT holds as they are. r²SCAN+rVV10 in our DFT code (PAW, 480 eV, dipole correction) relaxed up to 6 Å on each side of the interface, and the same atoms of each slab alone, for up to three pairs of endings. The values are those of the pair with the highest work of separation less the cost of its two cuts, which is the potential's less what the bare slabs gain in DFT. Band edges are those of the unstrained bulk crystals in HSE06, plus any spin–orbit shift from r²SCAN in VASP, lined up by the atoms' potentials in each slab's middle, and followed to the interface along any field there.", "check_against_measurements": {"summary": "The valence offsets were compared with published measurements on 103 pairs, whatever face was measured, and the conduction offsets on 40, many of them derived from measured gaps. They were 0.91 and 0.93 eV off (root mean square). Half of the valence offsets were within 0.38 eV, but 19 missed by over 1 eV, and the worst by 3.9 eV. Sorted afterwards, those with a face that is said to be made neutral by a partly filled plane, or with a warning of a field, did no better than predicting no change, and those with a gap of over 6 eV were about 1.2 eV off. The work and the dipole are unchecked. About a fifth of the library was added after this comparison: most of its magnets, ordered alloys and semimetals, every crystal of over 24 atoms, and those with Pr, Nd or a noble gas.", "properties": {"valence offset": {"bar": "missed, with a mean error in a change of 0.92 eV, against a bar of 0.35 and 1.76 for predicting no change", "least_change_taken_as_resolved": "0.95 eV"}, "conduction offset": {"bar": "missed, with a mean error in a change of 0.70 eV, against a bar of 0.35 and 1.42 for predicting no change", "least_change_taken_as_resolved": "0.95 eV"}}}, "warnings": ["Nothing tests how far the two crystals would react in time, or whether this interface could be grown. Other faces, endings or oxygen contents can give very different values."], "caution": "Some of these results are doubtful; see the notes after them.", "substrate": {"formula": "Ba5Ta4O15", "space_group": "P-3m1", "lattice_lengths_A": [5.779, 5.779, 11.782], "face": "(0001)", "cells_in_the_ending": 1, "outer_planes_before_relaxing": "Ba, O₃ at 0.5 Å, Ta at 1.4 Å, BaO₃ at 2.8 Å", "on_the_relaxed_bare_face": "each element's outermost atom lies at a depth of 0.0 Å for Ba, 0.3 Å for O and 1.2 Å for Ta", "hse06_gap_eV": 4.35, "r2scan_rvv10_gap_without_spin_orbit_coupling_eV": 3.53, "spin_orbit_coupling_included": true, "bare_ionisation_energy_eV": 5.78, "bare_electron_affinity_eV": 1.44}, "film": {"formula": "LaYO3", "space_group": "Pnma", "lattice_lengths_A": [6.075, 8.487, 5.868], "face": "(110)", "cells_in_the_ending": 1, "outer_planes_before_relaxing": "La, O₂ at 0.4 Å, O at 0.9 Å, Y₂ at 1.5 Å (the cut goes through a plane of LaO₃, and leaves it partly filled, with O₂)", "on_the_relaxed_bare_face": "each element's outermost atom lies at a depth of 0.0 Å for La, 0.2 Å for O and 1.3 Å for Y", "note": "The lattice lengths are the unstrained crystal's, and the bare levels the strained film's.", "hse06_gap_eV": 6.36, "r2scan_rvv10_gap_without_spin_orbit_coupling_eV": 4.99, "spin_orbit_coupling_included": true, "bare_ionisation_energy_eV": 5.2, "bare_electron_affinity_eV": -1.15}, "fit": "1 cell of LaYO₃(110) on 2 of Ba₅Ta₄O₁₅(0001), with [001] along [11-20], in 57.8 Å² and 176 atoms; the film is strained by −1.5% and −4.1% in the plane and +2.4% along its normal", "values": {"valence_offset_eV": 0.97, "conduction_offset_eV": 2.98, "work_of_separation_J_per_m2": 1.39, "shortest_distance_across_A": 2.48, "interface_dipole_eV": 0.39, "alignment": "staggered (type II), with the lower conduction edge in Ba₅Ta₄O₁₅ and the higher valence edge in LaYO₃"}, "standard_errors": {}, "definitions": {"valence_offset_eV": "The film's valence edge less the substrate's.", "conduction_offset_eV": "The film's conduction edge less the substrate's.", "work_of_separation_J_per_m2": "The energy to part the interface into two relaxed slabs, with the film still strained.", "shortest_distance_across_A": "The shortest distance between an atom of the substrate and one of the film.", "interface_dipole_eV": "How far joining raises the film's levels against the substrate's, from where a common vacuum level puts them."}, "search": ["the learned potential PET-MAD, with D3's dispersion, relaxed 32 placings, and has a work of separation of 1.46 J/m² for this one", "Ba₅Ta₄O₁₅ ends, before relaxing and in one cell of its face, in Ba, O₃ at 0.5 Å, Ta at 1.4 Å, BaO₃ at 2.8 Å", "LaYO₃ ends, before relaxing and in one cell of its face, in La, O₂ at 0.4 Å, O at 0.9 Å, Y₂ at 1.5 Å (the cut goes through a plane of LaO₃, and leaves it partly filled, with O₂)"], "other_endings": [], "bonding": "shortest distance across 2.48 Å (O–Ba, the film's atom first); contacts within 1.17 times their covalent radii and 0.7 Å of both atoms' shortest: O–Ba 5.2 per nm² at 2.48–2.60 Å, La–O 5.2 per nm² at 2.51–2.75 Å, Y–Ta 1.7 per nm² at 4.08 Å", "structure": {"cell_A": [[5.779, 0.0, 0.0], [0.0, 10.01, 0.0], [0.0, 0.0, 57.6]], "symbols": "Ba O O O Ta Ba O O O Ta Ba O O O Ta O O O Ba Ta O O O Ba Ba O O O Ta Ba O O O Ta Ba O O O Ta O O O Ba Ta O O O Ba Ba O O O Ta Ba O O O Ta Ba O O O Ta O O O Ba Ta O O O Ba Ba O O O Ta Ba O O O Ta Ba O O O Ta O O O Ba Ta O O O Ba La O O O Y Y O O La O O La O O Y Y O O La O O La O O Y Y O O La O O La O O Y Y O O La O O La O O Y Y O O La O O La O O Y Y O O La O O La O O Y Y O O La O O La O O Y Y O O O La", "substrate_atoms": 96, "positions_from_the_learned_potential_A": [[0.0, 3.34, 7.07], [2.89, 3.37, 7.39], [1.41, 0.82, 7.38], [4.36, 0.81, 7.39], [5.78, 0.0, 8.23], [2.89, 1.67, 9.4], [5.78, 1.7, 9.7], [1.42, 4.15, 9.7], [4.37, 4.15, 9.7], [5.78, 3.34, 10.75], [0.0, 0.0, 11.97], [4.33, 2.5, 11.97], [1.44, 2.5, 11.97], [-0.0, 5.0, 11.97], [2.89, 1.67, 13.19], [2.89, 3.32, 14.22], [1.46, 0.84, 14.22], [4.32, 0.84, 14.22], [-0.0, 3.34, 14.47], [0.0, 0.0, 15.67], [-0.0, 1.64, 16.53], [1.47, 4.18, 16.53], [4.31, 4.18, 16.53], [2.89, 1.67, 17.06], [-0.0, 3.34, 18.67], [2.89, 3.36, 19.2], [1.42, 0.82, 19.2], [4.36, 0.82, 19.2], [0.0, 0.0, 20.05], [2.89, 1.67, 21.26], [5.78, 1.68, 21.5], [1.43, 4.16, 21.5], [4.35, 4.16, 21.5], [-0.0, 3.34, 22.53], [0.0, 0.0, 23.75], [4.33, 2.5, 23.75], [1.44, 2.5, 23.75], [-0.0, 5.0, 23.75], [2.89, 1.68, 24.96], [2.88, 3.32, 26.02], [1.44, 0.87, 25.99], [4.3, 0.84, 26.04], [5.77, 3.33, 26.32], [0.04, 10.01, 27.46], [0.02, 1.58, 28.38], [1.5, 4.21, 28.37], [4.25, 4.19, 28.38], [2.86, 1.75, 28.72], [2.89, 8.35, 7.07], [0.0, 8.38, 7.39], [4.3, 5.83, 7.38], [1.47, 5.81, 7.39], [2.89, 5.01, 8.23], [5.78, 6.67, 9.4], [2.89, 6.71, 9.7], [4.31, 9.16, 9.7], [1.48, 9.16, 9.7], [2.89, 8.34, 10.75], [2.89, 5.0, 11.97], [1.44, 7.51, 11.97], [4.33, 7.51, 11.97], [2.89, -0.0, 11.97], [-0.0, 6.67, 13.19], [5.78, 8.32, 14.22], [4.35, 5.85, 14.22], [1.43, 5.85, 14.22], [2.89, 8.34, 14.47], [2.89, 5.0, 15.67], [2.89, 6.65, 16.53], [4.36, 9.19, 16.53], [1.42, 9.19, 16.53], [-0.0, 6.67, 17.06], [2.89, 8.34, 18.67], [5.78, 8.37, 19.2], [4.31, 5.83, 19.2], [1.47, 5.83, 19.2], [2.89, 5.0, 20.05], [-0.0, 6.67, 21.26], [2.89, 6.69, 21.5], [4.32, 9.17, 21.5], [1.46, 9.17, 21.5], [2.89, 8.34, 22.53], [2.89, 5.0, 23.75], [1.44, 7.51, 23.75], [4.33, 7.51, 23.75], [2.89, -0.0, 23.75], [0.0, 6.66, 24.95], [5.78, 8.31, 26.01], [4.36, 5.84, 26.01], [1.42, 5.83, 25.99], [2.91, 8.34, 26.21], [2.89, 5.0, 27.45], [2.85, 6.68, 28.27], [4.45, 9.16, 28.42], [1.54, 9.27, 28.24], [0.02, 6.56, 28.68], [0.17, 9.34, 50.53], [1.12, 1.35, 50.18], [3.8, 9.66, 50.15], [5.2, 7.17, 49.82], [3.21, 7.73, 49.15], [0.23, 2.94, 49.07], [1.31, 8.94, 48.54], [2.28, 6.01, 48.26], [2.86, 0.91, 48.31], [5.04, 4.37, 47.75], [1.88, 3.0, 47.78], [0.16, 6.5, 47.68], [5.12, 1.48, 47.75], [4.09, 8.51, 47.34], [0.12, 9.65, 46.66], [3.08, 4.59, 46.75], [1.96, 0.67, 46.05], [0.88, 7.79, 45.71], [0.24, 2.83, 45.67], [4.12, 6.12, 45.45], [1.32, 4.84, 45.34], [3.11, 8.16, 45.15], [3.8, 3.19, 45.11], [4.83, 0.2, 44.82], [3.03, 1.33, 44.17], [0.14, 6.34, 44.17], [1.23, 2.45, 43.52], [2.27, 9.47, 43.21], [2.93, 4.48, 43.16], [4.8, 7.84, 42.96], [1.91, 6.52, 42.85], [0.05, 9.88, 42.65], [5.16, 4.9, 42.6], [4.12, 1.9, 42.29], [0.14, 3.02, 41.64], [3.03, 8.03, 41.64], [1.94, 4.15, 40.99], [0.9, 1.15, 40.68], [0.23, 6.18, 40.63], [4.14, 9.53, 40.43], [1.25, 8.22, 40.32], [3.12, 1.56, 40.12], [3.79, 6.59, 40.07], [4.83, 3.59, 39.76], [3.03, 4.72, 39.11], [0.14, 9.73, 39.11], [1.23, 5.84, 38.46], [2.27, 2.85, 38.15], [2.93, 7.87, 38.1], [4.8, 1.22, 37.9], [1.91, 9.91, 37.79], [0.05, 3.26, 37.59], [5.16, 8.29, 37.54], [4.12, 5.29, 37.23], [0.14, 6.42, 36.58], [3.03, 1.41, 36.58], [1.93, 7.55, 35.92], [0.9, 4.56, 35.61], [0.22, 9.59, 35.58], [4.21, 2.89, 35.4], [1.23, 1.62, 35.3], [3.14, 4.91, 35.05], [3.77, 9.97, 35.07], [4.83, 7.13, 34.78], [3.02, 8.13, 34.08], [0.2, 3.13, 33.97], [1.21, 9.29, 33.37], [2.34, 6.29, 32.93], [3.04, 1.23, 33.09], [4.75, 4.74, 33.07], [2.16, 3.39, 32.96], [0.02, 6.84, 32.61], [5.14, 1.77, 32.41], [4.22, 8.89, 32.28], [0.26, 0.01, 31.5], [3.23, 4.78, 31.64], [2.3, 0.66, 30.9], [0.85, 7.98, 30.71], [4.34, 6.35, 30.74], [3.03, 8.31, 30.27]], "relaxed_positions_A": [[0.0, 3.34, 7.07], [2.89, 3.37, 7.39], [1.41, 0.82, 7.38], [4.36, 0.81, 7.39], [5.78, 0.0, 8.23], [2.89, 1.67, 9.4], [5.78, 1.7, 9.7], [1.42, 4.15, 9.7], [4.37, 4.15, 9.7], [5.78, 3.34, 10.75], [0.0, 0.0, 11.97], [4.33, 2.5, 11.97], [1.44, 2.5, 11.97], [0.0, 5.0, 11.97], [2.89, 1.67, 13.19], [2.89, 3.32, 14.22], [1.46, 0.84, 14.22], [4.32, 0.84, 14.22], [0.0, 3.34, 14.47], [0.0, 0.0, 15.67], [0.0, 1.64, 16.53], [1.47, 4.18, 16.53], [4.31, 4.18, 16.53], [2.89, 1.67, 17.06], [0.0, 3.34, 18.67], [2.89, 3.36, 19.2], [1.42, 0.82, 19.2], [4.36, 0.82, 19.2], [0.0, 0.0, 20.05], [2.89, 1.67, 21.26], [5.78, 1.68, 21.5], [1.43, 4.16, 21.5], [4.35, 4.16, 21.5], [0.0, 3.34, 22.53], [0.0, 0.0, 23.75], [4.33, 2.5, 23.75], [1.44, 2.5, 23.75], [0.0, 5.0, 23.75], [2.89, 1.68, 24.98], [2.88, 3.32, 26.01], [1.44, 0.87, 25.99], [4.29, 0.84, 26.04], [5.77, 3.33, 26.34], [0.03, 10.01, 27.47], [0.01, 1.59, 28.36], [1.49, 4.21, 28.36], [4.25, 4.18, 28.37], [2.84, 1.75, 28.75], [2.89, 8.35, 7.07], [0.0, 8.38, 7.39], [4.3, 5.83, 7.38], [1.47, 5.81, 7.39], [2.89, 5.01, 8.23], [5.78, 6.67, 9.4], [2.89, 6.71, 9.7], [4.31, 9.16, 9.7], [1.48, 9.16, 9.7], [2.89, 8.34, 10.75], [2.89, 5.0, 11.97], [1.44, 7.51, 11.97], [4.33, 7.51, 11.97], [2.89, 0.0, 11.97], [0.0, 6.67, 13.19], [5.78, 8.32, 14.22], [4.35, 5.85, 14.22], [1.43, 5.85, 14.22], [2.89, 8.34, 14.47], [2.89, 5.0, 15.67], [2.89, 6.65, 16.53], [4.36, 9.19, 16.53], [1.42, 9.19, 16.53], [0.0, 6.67, 17.06], [2.89, 8.34, 18.67], [5.78, 8.37, 19.2], [4.31, 5.83, 19.2], [1.47, 5.83, 19.2], [2.89, 5.0, 20.05], [0.0, 6.67, 21.26], [2.89, 6.69, 21.5], [4.32, 9.17, 21.5], [1.46, 9.17, 21.5], [2.89, 8.34, 22.53], [2.89, 5.0, 23.75], [1.44, 7.51, 23.75], [4.33, 7.51, 23.75], [2.89, 0.0, 23.75], [0.0, 6.66, 24.97], [5.78, 8.31, 26.01], [4.36, 5.84, 26.01], [1.42, 5.83, 25.99], [2.91, 8.35, 26.23], [2.88, 5.01, 27.46], [2.85, 6.67, 28.28], [4.45, 9.16, 28.43], [1.54, 9.28, 28.23], [0.02, 6.56, 28.7], [0.18, 9.33, 50.57], [1.14, 1.34, 50.22], [3.82, 9.65, 50.19], [5.22, 7.16, 49.86], [3.23, 7.73, 49.19], [0.25, 2.93, 49.11], [1.33, 8.93, 48.57], [2.3, 6.0, 48.3], [2.87, 0.9, 48.34], [5.06, 4.36, 47.79], [1.89, 2.99, 47.82], [0.17, 6.49, 47.72], [5.14, 1.47, 47.79], [4.1, 8.5, 47.38], [0.14, 9.64, 46.7], [3.1, 4.58, 46.79], [1.97, 0.66, 46.08], [0.89, 7.78, 45.75], [0.26, 2.82, 45.71], [4.13, 6.11, 45.49], [1.34, 4.83, 45.38], [3.12, 8.15, 45.19], [3.82, 3.18, 45.15], [4.84, 0.19, 44.86], [3.04, 1.32, 44.21], [0.16, 6.33, 44.21], [1.25, 2.45, 43.56], [2.28, 9.46, 43.25], [2.95, 4.47, 43.2], [4.82, 7.83, 43.0], [1.93, 6.51, 42.89], [0.06, 9.87, 42.69], [5.17, 4.89, 42.64], [4.14, 1.89, 42.33], [0.15, 3.02, 41.68], [3.04, 8.02, 41.68], [1.95, 4.14, 41.03], [0.92, 1.14, 40.72], [0.25, 6.17, 40.67], [4.16, 9.53, 40.47], [1.27, 8.21, 40.36], [3.14, 1.56, 40.16], [3.81, 6.58, 40.11], [4.84, 3.58, 39.8], [3.04, 4.71, 39.15], [0.16, 9.72, 39.15], [1.25, 5.84, 38.5], [2.28, 2.84, 38.19], [2.95, 7.87, 38.14], [4.82, 1.21, 37.94], [1.93, 9.9, 37.83], [0.06, 3.25, 37.63], [5.17, 8.28, 37.58], [4.14, 5.28, 37.27], [0.15, 6.41, 36.62], [3.04, 1.4, 36.62], [1.94, 7.53, 35.94], [0.92, 4.57, 35.63], [0.23, 9.58, 35.63], [4.22, 2.87, 35.41], [1.26, 1.62, 35.32], [3.16, 4.9, 35.09], [3.78, 9.95, 35.1], [4.84, 7.12, 34.81], [3.03, 8.12, 34.11], [0.22, 3.13, 34.0], [1.24, 9.28, 33.38], [2.36, 6.3, 32.91], [3.06, 1.24, 33.14], [4.78, 4.73, 33.1], [2.17, 3.39, 32.98], [0.03, 6.84, 32.64], [5.17, 1.77, 32.44], [4.25, 8.88, 32.31], [0.28, 0.01, 31.54], [3.26, 4.76, 31.68], [2.32, 0.65, 30.92], [0.85, 7.99, 30.7], [4.36, 6.32, 30.75], [3.04, 8.29, 30.31]], "largest_force_eV_per_A": 0.031}, "notes_on_the_results": {"warnings": ["In the slab of LaYO₃, the elements' potentials have shifted from the bulk's by amounts that differ by 0.28 eV, and their mean places its edges.", "LaYO₃'s bare levels, and so the dipole, are those of its partly filled plane, and may be far from a real surface's. So may the line-up, where the crystals hardly bond."]}, "run_times": ["structure search with the learned potential PET-MAD and D3 (176 atoms): 372 s on 16 vCPUs (Intel Xeon).", "r²SCAN+rVV10 potentials and edges of a bulk crystal in our DFT code, 2 runs (20 to 24 atoms): 6 to 8 s each on 16 vCPUs (AMD EPYC).", "HSE06 band edges of a bulk crystal in our DFT code, 2 runs (20 to 24 atoms): 8 to 29 s each on 60 vCPUs (AMD EPYC).", "r²SCAN+rVV10 relaxation of a slab in our DFT code, 3 runs (80 to 176 atoms): 144 to 840 s each on 16 vCPUs (Intel Xeon).", "r²SCAN+rVV10 single point of a slab in our DFT code, 3 runs (80 to 176 atoms): 55 to 222 s each on 16 vCPUs (Intel Xeon)."]}